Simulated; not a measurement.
{"series": "added HF, on a rearranged form of bare β-Ga₂O₃(010)", "what_changes": "the coverage", "about": "These values are gathered from the members' own records, and the series may have further members that aren't given here. A pair of members is compared in the methods that have both. The methods disagree on it if two put it in opposite orders, each by more than any stated margin, and it's otherwise too close to tell if one is within that margin. Signs are counted likewise. A percentage is null where the mean size is within the margin. Agreement between methods doesn't show that they're right.", "quantities": [{"quantity": "the mean energy of HF(g) → HF(surface, split or whole), in eV", "methods_and_checks": ["r²SCAN+rVV10, on the lowest structures that a search on learned potentials and DFT's relaxations found. A mean or a change counts from the starting surface. RPBE, rev-vdW-DF2 and HSE06 are single points on the r²SCAN+rVV10 structures and lattice, and of those only rev-vdW-DF2 has dispersion. The cell keeps the untreated lattice, so a modified layer can be strained. Energies have no zero-point, thermal or spin–orbit terms, and none is a barrier. These values haven't been checked against measurements. The starting surface is a rearranged form, which a search with nothing added found below the surface as it was first made."], "members": [{"member": "0.7 per nm², or 1/2 for each (1×1) cell of the unreconstructed face", "note": "Back bonds broken in the cell: 2. Added atoms that lie beneath a neighbour, other than H on N, O or a halogen: 0. Still whole: 0 of the 1 HF.", "r²SCAN+rVV10": -2.55, "RPBE": -1.6, "rev-vdW-DF2": -2.14, "HSE06": -2.24}, {"member": "2.9 per nm², or 2 for each (1×1) cell of the unreconstructed face", "note": "Back bonds broken in the cell: 4. Added atoms that lie beneath a neighbour, other than H on N, O or a halogen: 0. Still whole: 0 of the 4 HF.", "r²SCAN+rVV10": -2.29, "RPBE": -1.46, "rev-vdW-DF2": -1.92, "HSE06": -2.0}, {"member": "5.1 per nm², or 7/2 for each (1×1) cell of the unreconstructed face", "note": "Back bonds broken in the cell: 14. Added atoms that lie beneath a neighbour, other than H on N, O or a halogen: 0. Atoms other than H, N, O, S and halogens that lie over 1.2 Å from the starting places that they best match: 4 Ga (up to 5.0 Å). Still whole: 0 of the 7 HF. New bonds among the surface's own atoms: 10 Ga–O. These changes count from the rearranged start. Of the back bonds of the surface as it was first made it breaks fewer (none), so some may only undo that rearrangement.", "r²SCAN+rVV10": -2.11, "RPBE": -1.24, "rev-vdW-DF2": -1.78, "HSE06": -1.76}, {"member": "7.3 per nm², or 5 for each (1×1) cell of the unreconstructed face", "note": "Back bonds broken in the cell: 14. Added atoms that lie beneath a neighbour, other than H on N, O or a halogen: 0. Atoms other than H, N, O, S and halogens that lie over 1.2 Å from the starting places that they best match: 4 Ga (up to 5.0 Å). Still whole: 0 of the 10 HF. New bonds among the surface's own atoms: 10 Ga–O. These changes count from the rearranged start. Of the back bonds of the surface as it was first made it breaks fewer (none), so some may only undo that rearrangement.", "r²SCAN+rVV10": -1.91, "RPBE": -1.07, "rev-vdW-DF2": -1.6, "HSE06": -1.56}, {"member": "10.2 per nm², or 7 for each (1×1) cell of the unreconstructed face", "note": "Back bonds broken in the cell: 16. Added atoms that lie beneath a neighbour, other than H on N, O or a halogen: 0. Atoms other than H, N, O, S and halogens that lie over 1.2 Å from the starting places that they best match: 4 Ga (up to 2.9 Å). Still whole: 0 of the 14 HF. New bonds among the surface's own atoms: 6 Ga–O. These changes count from the rearranged start. Of the back bonds of the surface as it was first made it breaks fewer (12), so some may only undo that rearrangement. Formed, and still on the surface: 4 H₂O (4 bonded to an atom of the surface).", "r²SCAN+rVV10": -1.77, "RPBE": -1.01, "rev-vdW-DF2": -1.48, "HSE06": -1.45}, {"member": "15.3 per nm², or 21/2 for each (1×1) cell of the unreconstructed face", "note": "Back bonds broken in the cell: 19. Added atoms that lie beneath a neighbour, other than H on N, O or a halogen: 0. Atoms other than H, N, O, S and halogens that lie over 1.2 Å from the starting places that they best match: 3 Ga (up to 2.8 Å; 1 lifted by over 1.5 Å, and at most 1.9). Still whole: 1 of the 21 HF. New bonds among the surface's own atoms: 1 Ga–O. These changes count from the rearranged start. Of the back bonds of the surface as it was first made it breaks fewer (18), so some may only undo that rearrangement. Formed, and still on the surface: 5 H₂O (2 bonded to an atom of the surface) and 2 H₃O⁺.", "r²SCAN+rVV10": -1.46, "RPBE": -0.85, "rev-vdW-DF2": -1.23, "HSE06": -1.19}], "agreement": {"margin": 0.03, "all methods": {"on_each_member's_sign": {"agree": 6, "disagree": 0}, "on_each_pair's_order": {"agree": 15, "disagree": 0}}, "RPBE against r²SCAN+rVV10": {"on_each_member's_sign": {"agree": 6, "disagree": 0}, "on_each_pair's_order": {"agree": 15, "disagree": 0}, "mean_difference": 0.81, "mean_absolute_difference_as_percent_of_the_mean_size": 40.2, "mean_absolute_difference_in_changes_between_members_as_percent_of_their_mean_size": 28.3}, "rev-vdW-DF2 against r²SCAN+rVV10": {"on_each_member's_sign": {"agree": 6, "disagree": 0}, "on_each_pair's_order": {"agree": 15, "disagree": 0}, "mean_difference": 0.323, "mean_absolute_difference_as_percent_of_the_mean_size": 16.0, "mean_absolute_difference_in_changes_between_members_as_percent_of_their_mean_size": 16.1}, "HSE06 against r²SCAN+rVV10": {"on_each_member's_sign": {"agree": 6, "disagree": 0}, "on_each_pair's_order": {"agree": 15, "disagree": 0}, "mean_difference": 0.315, "mean_absolute_difference_as_percent_of_the_mean_size": 15.6, "mean_absolute_difference_in_changes_between_members_as_percent_of_their_mean_size": 8.2}}}, {"quantity": "the rise of the vacuum level over the slab's inside, in eV", "methods_and_checks": ["r²SCAN+rVV10, on the lowest structures that a search on learned potentials and DFT's relaxations found. A mean or a change counts from the starting surface. RPBE, rev-vdW-DF2 and HSE06 are single points on the r²SCAN+rVV10 structures and lattice, and of those only rev-vdW-DF2 has dispersion. The cell keeps the untreated lattice, so a modified layer can be strained. Energies have no zero-point, thermal or spin–orbit terms, and none is a barrier. These values haven't been checked against measurements. The starting surface is a rearranged form, which a search with nothing added found below the surface as it was first made. A rebuilt layer's shift of levels depends on the structure that its search ended in, which all the methods share. In 76 such layers a second search moved it by a mean 22% (0.24 eV) in r²SCAN+rVV10, and by up to 2 eV, with a change of sign. It moved 78 plain overlayers' shifts by a mean 4%, and seven of those by 0.05 to 0.5 eV."], "members": [{"member": "0.7 per nm², or 1/2 for each (1×1) cell of the unreconstructed face", "r²SCAN+rVV10": -0.29, "RPBE": -0.27, "rev-vdW-DF2": -0.27, "HSE06": -0.3}, {"member": "2.9 per nm², or 2 for each (1×1) cell of the unreconstructed face", "r²SCAN+rVV10": -1.35, "RPBE": -1.28, "rev-vdW-DF2": -1.28, "HSE06": -1.38}, {"member": "5.1 per nm², or 7/2 for each (1×1) cell of the unreconstructed face", "r²SCAN+rVV10": -0.09, "RPBE": -0.06, "rev-vdW-DF2": -0.07, "HSE06": -0.06}, {"member": "7.3 per nm², or 5 for each (1×1) cell of the unreconstructed face", "r²SCAN+rVV10": 0.18, "RPBE": 0.21, "rev-vdW-DF2": 0.18, "HSE06": 0.23}, {"member": "10.2 per nm², or 7 for each (1×1) cell of the unreconstructed face", "r²SCAN+rVV10": -0.38, "RPBE": -0.34, "rev-vdW-DF2": -0.36, "HSE06": -0.34}, {"member": "15.3 per nm², or 21/2 for each (1×1) cell of the unreconstructed face", "r²SCAN+rVV10": -0.42, "RPBE": -0.39, "rev-vdW-DF2": -0.41, "HSE06": -0.36}], "agreement": {"margin": 0.03, "all methods": {"on_each_member's_sign": {"agree": 6, "disagree": 0}, "on_each_pair's_order": {"agree": 14, "disagree": 0, "too_close_to_tell": 1}}, "RPBE against r²SCAN+rVV10": {"on_each_member's_sign": {"agree": 6, "disagree": 0}, "on_each_pair's_order": {"agree": 15, "disagree": 0}, "mean_difference": 0.0367, "mean_absolute_difference_as_percent_of_the_mean_size": 8.1, "mean_absolute_difference_in_changes_between_members_as_percent_of_their_mean_size": 3.2}, "rev-vdW-DF2 against r²SCAN+rVV10": {"on_each_member's_sign": {"agree": 6, "disagree": 0}, "on_each_pair's_order": {"agree": 15, "disagree": 0}, "mean_difference": 0.0233, "mean_absolute_difference_as_percent_of_the_mean_size": 5.2, "mean_absolute_difference_in_changes_between_members_as_percent_of_their_mean_size": 4.4}, "HSE06 against r²SCAN+rVV10": {"on_each_member's_sign": {"agree": 6, "disagree": 0}, "on_each_pair's_order": {"agree": 14, "disagree": 0, "too_close_to_tell": 1}, "mean_difference": 0.0233, "mean_absolute_difference_as_percent_of_the_mean_size": 8.1, "mean_absolute_difference_in_changes_between_members_as_percent_of_their_mean_size": 7.3}}}, {"quantity": "the energy to take off GaF₃(g), in eV", "methods_and_checks": ["r²SCAN+rVV10. Each value is one local removal from the lowest structure that a search found, with ligands from within 5 Å. What stays behind was only relaxed, so a value is an upper bound, and can jump by several eV between members with the atom that was within reach and how well its hole heals. All the methods share those structures, so their agreement doesn't make such a jump a trend in etching. None has been checked against a measurement. RPBE, rev-vdW-DF2 and HSE06 are single points on the r²SCAN+rVV10 structures and lattice, and of those only rev-vdW-DF2 has dispersion. The cell keeps the untreated lattice, so a modified layer can be strained. Energies have no zero-point, thermal or spin–orbit terms, and none is a barrier."], "members": [{"member": "2.9 per nm², or 2 for each (1×1) cell of the unreconstructed face", "note": "Bonds cut: 3 Ga–O and 3 Ga–F. It had 1 of its 3 ligands, and took 2 from other atoms.", "r²SCAN+rVV10": 5.75, "RPBE": 3.19, "rev-vdW-DF2": 4.8, "HSE06": 4.65}, {"member": "5.1 per nm², or 7/2 for each (1×1) cell of the unreconstructed face", "note": "Bonds cut: 4 Ga–O and 3 Ga–F. It had none of its 3 ligands, and took 3 from other atoms.", "r²SCAN+rVV10": 5.13, "RPBE": 2.74, "rev-vdW-DF2": 4.18, "HSE06": 4.24}, {"member": "7.3 per nm², or 5 for each (1×1) cell of the unreconstructed face", "note": "Bonds cut: 4 Ga–O and 1 Ga–F. It had 2 of its 3 ligands, and took 1 from other atoms.", "r²SCAN+rVV10": 4.51, "RPBE": 2.13, "rev-vdW-DF2": 3.64, "HSE06": 3.48}, {"member": "10.2 per nm², or 7 for each (1×1) cell of the unreconstructed face", "note": "Bonds cut: 3 Ga–O and 3 Ga–F. It had 3 of its 3 ligands already.", "r²SCAN+rVV10": 5.31, "RPBE": 2.69, "rev-vdW-DF2": 4.26, "HSE06": 4.14}, {"member": "15.3 per nm², or 21/2 for each (1×1) cell of the unreconstructed face", "note": "Bonds cut: 1 Ga–O and 3 Ga–F. It had 3 of its 3 ligands, but by the net change it left 1 of those behind, and took 1 from other atoms.", "r²SCAN+rVV10": 3.01, "RPBE": 1.11, "rev-vdW-DF2": 2.36, "HSE06": 2.02}], "agreement": {"margin": 0.03, "all methods": {"on_each_member's_sign": {"agree": 5, "disagree": 0}, "on_each_pair's_order": {"agree": 9, "disagree": 1}}, "RPBE against r²SCAN+rVV10": {"on_each_member's_sign": {"agree": 5, "disagree": 0}, "on_each_pair's_order": {"agree": 9, "disagree": 1}, "mean_difference": -2.37, "mean_absolute_difference_as_percent_of_the_mean_size": 50.0, "mean_absolute_difference_in_changes_between_members_as_percent_of_their_mean_size": 25.8}, "rev-vdW-DF2 against r²SCAN+rVV10": {"on_each_member's_sign": {"agree": 5, "disagree": 0}, "on_each_pair's_order": {"agree": 10, "disagree": 0}, "mean_difference": -0.894, "mean_absolute_difference_as_percent_of_the_mean_size": 18.9, "mean_absolute_difference_in_changes_between_members_as_percent_of_their_mean_size": 14.0}, "HSE06 against r²SCAN+rVV10": {"on_each_member's_sign": {"agree": 5, "disagree": 0}, "on_each_pair's_order": {"agree": 9, "disagree": 1}, "mean_difference": -1.04, "mean_absolute_difference_as_percent_of_the_mean_size": 21.8, "mean_absolute_difference_in_changes_between_members_as_percent_of_their_mean_size": 10.7}}}, {"quantity": "the energy to take off H₂O(g), in eV", "methods_and_checks": ["r²SCAN+rVV10. Each value is one local removal from the lowest structure that a search found, with ligands from within 5 Å. What stays behind was only relaxed, so a value is an upper bound, and can jump by several eV between members with the atom that was within reach and how well its hole heals. All the methods share those structures, so their agreement doesn't make such a jump a trend in etching. None has been checked against a measurement. RPBE, rev-vdW-DF2 and HSE06 are single points on the r²SCAN+rVV10 structures and lattice, and of those only rev-vdW-DF2 has dispersion. The cell keeps the untreated lattice, so a modified layer can be strained. Energies have no zero-point, thermal or spin–orbit terms, and none is a barrier."], "members": [{"member": "2.9 per nm², or 2 for each (1×1) cell of the unreconstructed face", "note": "Bonds cut: 3 Ga–O and 2 O–H. It had none of its 2 ligands, and took 2 from other atoms.", "r²SCAN+rVV10": 2.47, "RPBE": 1.55, "rev-vdW-DF2": 2.12, "HSE06": 2.11}, {"member": "5.1 per nm², or 7/2 for each (1×1) cell of the unreconstructed face", "note": "Bonds cut: 2 Ga–O and 1 O–H. It had 1 of its 2 ligands, and took 1 from other atoms.", "r²SCAN+rVV10": 2.78, "RPBE": 1.57, "rev-vdW-DF2": 2.35, "HSE06": 2.34}, {"member": "7.3 per nm², or 5 for each (1×1) cell of the unreconstructed face", "note": "Bonds cut: 2 Ga–O and 1 O–H. It had 1 of its 2 ligands, and took 1 from other atoms.", "r²SCAN+rVV10": 1.79, "RPBE": 0.69, "rev-vdW-DF2": 1.5, "HSE06": 1.32}, {"member": "10.2 per nm², or 7 for each (1×1) cell of the unreconstructed face", "note": "Bonds cut: 1 Ga–O. It had 2 of its 2 ligands already.", "r²SCAN+rVV10": 1.58, "RPBE": 0.66, "rev-vdW-DF2": 1.34, "HSE06": 1.16}, {"member": "15.3 per nm², or 21/2 for each (1×1) cell of the unreconstructed face", "note": "Bonds cut: none. It had 2 of its 2 ligands already.", "r²SCAN+rVV10": 0.86, "RPBE": 0.52, "rev-vdW-DF2": 0.83, "HSE06": 0.66}], "agreement": {"margin": 0.03, "all methods": {"on_each_member's_sign": {"agree": 5, "disagree": 0}, "on_each_pair's_order": {"agree": 8, "disagree": 0, "too_close_to_tell": 2}}, "RPBE against r²SCAN+rVV10": {"on_each_member's_sign": {"agree": 5, "disagree": 0}, "on_each_pair's_order": {"agree": 8, "disagree": 0, "too_close_to_tell": 2}, "mean_difference": -0.898, "mean_absolute_difference_as_percent_of_the_mean_size": 47.4, "mean_absolute_difference_in_changes_between_members_as_percent_of_their_mean_size": 40.6}, "rev-vdW-DF2 against r²SCAN+rVV10": {"on_each_member's_sign": {"agree": 5, "disagree": 0}, "on_each_pair's_order": {"agree": 10, "disagree": 0}, "mean_difference": -0.268, "mean_absolute_difference_as_percent_of_the_mean_size": 14.1, "mean_absolute_difference_in_changes_between_members_as_percent_of_their_mean_size": 19.2}, "HSE06 against r²SCAN+rVV10": {"on_each_member's_sign": {"agree": 5, "disagree": 0}, "on_each_pair's_order": {"agree": 10, "disagree": 0}, "mean_difference": -0.378, "mean_absolute_difference_as_percent_of_the_mean_size": 19.9, "mean_absolute_difference_in_changes_between_members_as_percent_of_their_mean_size": 13.1}}}]}